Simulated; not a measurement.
{"formula": "Ra3V2S8", "space_group": "R-3m", "property": "band gap", "method": {"name": "HSE06, without phonons or spin–orbit coupling, but for the values that name the coupling", "program": "dft", "known_error": "We have no test on such crystals, and in our tests on other compounds of early transition metals HSE06 was usually wider than the measured gap, mostly an edge of absorption, by 0.4 to 1.0 eV."}, "notes": ["HSE06's band edges were sought on its k-mesh, at points where the ground state's bands lie at or near their edges, and where its own levels pointed to a narrower gap. So a place that symmetry doesn't fix is usually taken from those bands, and is only rough.", "The change that spin–orbit coupling makes to the gap is from HSE06 made self-consistent with it.", "Coordinates of k are in the reciprocal axes of the conventional cell.", "The remaining notes are on the crystal's structure and ground state.", "Nearly all the compounds of Ra from which the hull is built are copies of like elements' compounds, so a missing competing phase is likelier than usual."], "structure": {"cell": {"a": 6.753, "c": 26.734}, "sites": [["Ra", "3a", 0, 0, 0], ["Ra", "6c", 0, 0, 0.2101], ["V", "6c", 0, 0, 0.4083], ["S", "6c", 0, 0, 0.3286], ["S", "18h", 0.163, 0.837, 0.1039]], "relaxed_in": "r²SCAN+rVV10", "starting_structure": "a guess, made by putting other elements into another crystal's structure, with its cell estimated from like compounds, by learned potentials and a fit to DFT's volumes"}, "values": {"band_gap_eV": 2.25, "gap_type": "indirect", "valence_top_at": "Γ", "conduction_bottom_at": "zone-boundary point k = (0.5, 0, 0.5)", "least_direct_gap_eV": 2.43, "least_direct_gap_at": "near k = (0.31, 0, 1.31)", "band_gap_with_spin_orbit_eV": 2.25, "least_direct_gap_with_spin_orbit_eV": 2.43}, "ground_state": {"method": "r²SCAN+rVV10", "program": "dft", "energy_above_hull_meV_per_atom": 0, "band_gap_eV": 1.59, "band_gap_with_spin_orbit_eV": 1.58, "magnetic_order": "none"}, "run_times": {"this_property": ["HSE06 single point with band energies (13 atoms, 36 k-points, bands at 3 k-points): 13 s on 32 vCPUs (AMD EPYC).", "HSE06 single point with band energies (13 atoms, 16 k-points, bands at 3 k-points): 16 s on 16 vCPUs (Intel Xeon).", "HSE06+SOC single point with band energies (13 atoms, 16 k-points, bands at 3 k-points): 9.0 min on 32 vCPUs (Intel Xeon).", "Together these used 5.0 vCPU-hours."]}}